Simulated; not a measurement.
{"property": "how strain changes a point defect's energies", "host": "monoclinic HfO2", "formula": "HfO2", "defect": "Al on a site of Hf paired with a vacancy of O", "symbol": "Al_Hf–v_O", "method": "Plane-wave PAW DFT, in a supercell of 144 sites with one k-point away from Γ, Gaussian smearing of 0.01 eV and no symmetry, at 0 K and without vibrations, dispersion or spin–orbit coupling. Each charge starts from its own lowest site, structure and spin, which a search of many sites, rebonded shapes and random moves had found in r²SCAN and HSE06, without strain and with an older build. HSE06 relaxed the atoms to 0.005 eV/Å without strain, and to 0.01 at each strain of the series. DD-r²SCAN and r²SCAN each moved the atoms again, without strain. Each method has its own lattice and elastic constants, and its cutoff's middle is 510 eV in HSE06, 570 eV in DD-r²SCAN and 570 eV in r²SCAN. DD-r²SCAN is a dielectric-dependent global hybrid on r²SCAN, whose 22.0% of exact exchange is the inverse of r²SCAN's optical permittivity. Each relaxed cell was searched for lower electronic states, with an open shell's net spin held. A strained one starts from the unstrained structure and magnetic order, so another form may come lower under strain. Dipoles come from the stress less the perfect supercell's, averaged over the defect's own symmetry. Charged formation energies have Kumagai and Oba's correction, with r²SCAN's static permittivity and its slope in the strain. Their dipoles take the band edge's own slope, in place of the program's estimated offset.", "known_error": "Against measurements, and as a share of their mean size, HSE06 missed the volumes of 12 dopants in Si, Ge, GaAs and diamond by 20% on average, the pressure shifts of 16 levels in Si, Ge, GaAs and InP by 19%, and the traceless dipoles of 6 defects in Si and diamond by 26%, with every clear sign right. Most of those levels' shifts are largely the band's own. No other host was checked, and so no oxide or nitride.", "definitions": "Strain and stress are positive in tension. The conventional cell's a lies along x and its b in the plane of x and y, and tensors are listed as xx, yy, zz, yz, xz and xy. The elastic dipole is minus the formation energy's slope in the strain, with the atoms' chemical potentials fixed. The relaxation volume is that energy's slope in the pressure, where 1 Å³ is 6.24 meV/GPa. It's the crystal's change of volume at a fixed number of sites. An atom's listed neighbours are only its nearest, and may leave out bonds that are over about a tenth longer. So these volumes and the series leave out the new site that a vacancy's atom may take elsewhere, which its formation volume and enthalpy would include. A charged defect's values depend on where its electrons go, and have the Fermi level tied to the valence band's top unless they name the conduction band. Where a strain splits either edge, dipoles and slopes take its mean, while the series takes the highest valence state and the lowest conduction one. Under biaxial strain the crystal is a film on the named plane with a free face, and under uniaxial stress a bar along the named direction with free sides, both by linear elasticity. The values hold only for the printed form and its copies under the host's symmetry. Any form on an unlike site or along an unlike bond wasn't strained, though it can lie close in energy and have slopes of the other sign.", "notes": ["By the search it can also take the charge -2 and +2, at which it wasn't strained.", "All the methods share a supercell and k-point that needn't have the host's symmetry. Where an unpaired electron has nearly equal orbitals to choose from, that can pick one or turn the dipole.", "At a volume change of -1.5% in HSE06, the charge +1 may have changed its form, as an atom moved 0.40 Å."], "host_crystal": {"space_group": "P2_1/c", "a_b_c_Å": {"HSE06": [5.127, 5.174, 5.302], "DD-r²SCAN": [5.102, 5.164, 5.274], "r²SCAN": [5.113, 5.182, 5.295]}, "β_in_HSE06_degrees": 99.6, "volume_per_atom_Å3": {"HSE06": 11.56, "DD-r²SCAN": 11.42, "r²SCAN": 11.53}, "bulk_modulus_GPa": {"HSE06": 209, "DD-r²SCAN": 202, "r²SCAN": 195}, "elastic_constants_in_HSE06_GPa": {"C11": 358, "C12": 180, "C13": 107, "C15": 45, "C22": 421, "C23": 174, "C25": -9, "C33": 305, "C35": 2, "C44": 97, "C46": -11, "C55": 101, "C66": 141}, "band_gap_eV": {"HSE06": 5.72, "DD-r²SCAN": 6.59, "r²SCAN": 4.59}, "gap_under_pressure_meV_per_GPa": {"HSE06": 0.4, "DD-r²SCAN": 7.8, "r²SCAN": 5.4}, "dipole_to_add_per_unit_charge_for_the_conduction_band_in_HSE06_eV": [0.9, 1.7, -2.1, 0.0, -2.7, 0.0]}, "states": [{"charge": 1, "net_spin_μB": 0, "structure_in_HSE06": {"point_group_within_0.1_Å": "1", "in_words": "One Al has 5 O at 1.82 to 2.05 Å, and lies 0.50 Å from a site of Hf, which in the perfect crystal has 7 neighbours at a mean 2.15 Å. A site of O, which in the perfect crystal has 3 neighbours at a mean 2.08 Å, is empty, with 2 Hf at 2.28 to 2.32 Å and 1 Al at 2.50 Å from its middle.", "nearest_atoms_Å": ["Al -0.64 -0.94 0.51", "O -1.62 -2.15 1.47", "O 1.07 -1.63 0.45", "O 0.23 0.16 1.81", "O -1.23 -1.93 -1.06", "O -2.09 0.39 1.09", "Hf 2.57 2.12 -0.20", "Hf -0.15 1.68 -2.58"]}, "Bader_charges_and_volumes_in_HSE06": "Al +2.58 e and 3.9 Å³; the perfect host's Hf +2.77 e and 9.8 Å³; the perfect host's O -1.39 e and 12.5 Å³", "elastic_dipole_eV": {"HSE06": [-7.7, -8.9, -1.6, -4.5, 0.9, 3.3], "DD-r²SCAN": [-8.1, -9.9, -2.4, -4.4, 0.6, 3.4], "r²SCAN": [-7.5, -9.2, -2.2, -4.0, 0.5, 3.4]}, "relaxation_volume_Å3": {"HSE06": -4.0, "DD-r²SCAN": -4.2, "r²SCAN": -4.1}, "relaxation_volume_with_the_Fermi_level_at_the_conduction_band_Å3": {"HSE06": -3.9, "DD-r²SCAN": -3.0, "r²SCAN": -3.2}, "slopes_of_the_formation_energy": {"meV_per_%_of_biaxial_strain": {"(0 0 1)": {"HSE06": 155, "DD-r²SCAN": 159, "r²SCAN": 147}}, "meV_per_%_of_strain_under_uniaxial_stress": {"[1 0 0]": {"HSE06": 45, "DD-r²SCAN": 43, "r²SCAN": 40}}}}, {"charge": 0, "net_spin_μB": 1, "structure_in_HSE06": {"point_group_within_0.04_Å": "1", "in_words": "One Al has 5 O at 1.84 to 2.05 Å, and lies 0.48 Å from a site of Hf, which in the perfect crystal has 7 neighbours at a mean 2.15 Å. A site of O, which in the perfect crystal has 3 neighbours at a mean 2.08 Å, is empty, with 2 Hf at 2.13 to 2.20 Å and 1 Al at 2.46 Å from its middle. The largest moments, in μB, are 0.34 on Hf and 0.28 on Hf.", "nearest_atoms_Å": ["Al -0.62 -0.93 0.52", "O -1.63 -2.16 1.45", "O 1.07 -1.68 0.48", "O 0.18 0.07 1.93", "O -1.24 -1.92 -1.07", "O -2.08 0.39 1.08", "Hf 2.40 2.05 -0.25", "Hf -0.14 1.61 -2.48"]}, "Bader_charges_and_volumes_in_HSE06": "Al +2.55 e and 4.2 Å³", "elastic_dipole_eV": {"HSE06": [-5.5, -8.6, -3.0, -4.2, -0.7, 1.7], "DD-r²SCAN": [-5.3, -9.2, -2.5, -4.4, -1.1, 1.8], "r²SCAN": [-4.8, -8.7, -2.2, -3.9, -0.8, 1.7]}, "relaxation_volume_Å3": {"HSE06": -3.5, "DD-r²SCAN": -2.9, "r²SCAN": -2.9}, "slopes_of_the_formation_energy": {"meV_per_%_of_biaxial_strain": {"(0 0 1)": {"HSE06": 111, "DD-r²SCAN": 118, "r²SCAN": 111}}, "meV_per_%_of_strain_under_uniaxial_stress": {"[1 0 0]": {"HSE06": 14, "DD-r²SCAN": 8, "r²SCAN": 7}}}}, {"charge": -1, "net_spin_μB": 0, "structure_in_HSE06": {"point_group_within_0.1_Å": "1", "in_words": "One Al has 5 O at 1.86 to 2.05 Å, and lies 0.22 Å from a site of Hf, which in the perfect crystal has 7 neighbours at a mean 2.15 Å. A site of O, which in the perfect crystal has 4 neighbours at a mean 2.20 Å, is empty, with 3 Hf at 2.09 to 2.14 Å and 1 Al at 2.29 Å from its middle.", "nearest_atoms_Å": ["Al 0.64 0.78 -0.55", "O 2.12 -0.32 -0.35", "O 1.54 2.18 -1.38", "O 1.22 1.42 1.18", "O -0.19 -0.50 -1.88", "O -1.00 1.75 0.21", "Hf -2.17 0.32 1.49", "Hf -0.03 -2.24 1.95", "Hf -1.72 -1.74 -1.04"]}, "Bader_charges_and_volumes_in_HSE06": "Al +2.55 e and 4.0 Å³", "elastic_dipole_eV": {"HSE06": [-4.5, -13.2, -6.2, -2.5, 0.4, -3.0], "DD-r²SCAN": [-3.9, -14.2, -4.7, -2.8, 0.0, -3.1], "r²SCAN": [-3.6, -13.4, -4.8, -2.5, 0.2, -3.1]}, "relaxation_volume_Å3": {"HSE06": -4.9, "DD-r²SCAN": -3.8, "r²SCAN": -4.0}, "relaxation_volume_with_the_Fermi_level_at_the_conduction_band_Å3": {"HSE06": -5.0, "DD-r²SCAN": -5.1, "r²SCAN": -4.9}, "slopes_of_the_formation_energy": {"meV_per_%_of_biaxial_strain": {"(0 0 1)": {"HSE06": 121, "DD-r²SCAN": 135, "r²SCAN": 125}}, "meV_per_%_of_strain_under_uniaxial_stress": {"[1 0 0]": {"HSE06": -12, "DD-r²SCAN": -22, "r²SCAN": -20}}}}], "levels": [{"transition": "(+1/0)", "above_the_valence_band_eV": {"HSE06": 4.29, "DD-r²SCAN": 4.7, "r²SCAN": 3.48}, "growth_of_its_distance_from_the_valence_band_meV_per_GPa": {"HSE06": 3, "DD-r²SCAN": 8, "r²SCAN": 8}, "growth_of_its_distance_from_the_conduction_band_meV_per_GPa": {"HSE06": -3, "DD-r²SCAN": 0, "r²SCAN": -2}}, {"transition": "(0/-1)", "notes": ["These charges' lowest forms are different centres, on unlike sites, along unlike axes or with their parts exchanged. So this level and its shifts hold only if the defect can move from one to the other."], "above_the_valence_band_eV": {"HSE06": 4.58, "DD-r²SCAN": 5.13, "r²SCAN": 3.83}, "growth_of_its_distance_from_the_valence_band_meV_per_GPa": {"HSE06": -9, "DD-r²SCAN": -6, "r²SCAN": -7}, "growth_of_its_distance_from_the_conduction_band_meV_per_GPa": {"HSE06": 9, "DD-r²SCAN": 13, "r²SCAN": 13}}], "agreement_of_the_methods": "Each of the defect's volumes and slopes has 3 methods. Of the 14 that aren't close to zero, they agree on every sign, and their range is a median 20% of the largest size. They differ on the order of the charges' volumes.", "series_in_HSE06": {"hydrostatic_pressure": {"volume_change_%": [-1.5, 0.0, 1.5], "pressure_GPa": [3.05, 0.0, -3.16], "band_gap_eV": [5.732, 5.718, 5.723], "charge_+1": {"change_in_formation_energy_meV": [-108, 0, 62], "the_same_at_the_conduction_band_meV": [-94, 0, 66], "mean_distance_from_Al_to_its_4_nearest_O_Å": [1.9, 1.882, 1.884], "mean_distance_from_an_empty_site_of_O_to_its_neighbours_Å": [2.278, 2.368, 2.398]}, "charge_0": {"change_in_formation_energy_meV": [-70, 0, 64], "mean_distance_from_Al_to_its_5_nearest_O_Å": [1.922, 1.923, 1.924], "mean_distance_from_an_empty_site_of_O_to_its_neighbours_Å": [2.24, 2.263, 2.287]}, "charge_-1": {"change_in_formation_energy_meV": [-92, 0, 100], "mean_distance_from_Al_to_its_5_nearest_O_Å": [1.943, 1.947, 1.951], "mean_distance_from_an_empty_site_of_O_to_its_neighbours_Å": [2.147, 2.163, 2.179]}, "(+1/0)_above_the_valence_band_eV": [4.325, 4.287, 4.289], "(0/-1)_between_different_centres_above_the_valence_band_eV": [4.561, 4.583, 4.618]}, "biaxial_strain_on_(0 0 1)": {"strain_%": [-2.0, -1.0, 0.0, 1.0, 2.0], "stress_GPa": [-8.91, -4.41, 0.0, 4.24, 8.28], "volume_change_per_unit_strain": 1.08, "band_gap_eV": [5.882, 5.782, 5.718, 5.67, 5.63], "rise_of_the_valence_top_beyond_its_mean_slope_meV": [-37, -8, 0, -7, -28], "charge_+1": {"change_in_formation_energy_meV": [-406, -178, 0, 132, 211], "the_same_at_the_conduction_band_meV": [-243, -114, 0, 84, 123], "mean_distance_from_Al_to_its_4_nearest_O_Å": [1.875, 1.88, 1.882, 1.881, 1.851], "mean_distance_from_an_empty_site_of_O_to_its_neighbours_Å": [2.343, 2.355, 2.368, 2.383, 2.392]}, "charge_0": {"change_in_formation_energy_meV": [-283, -126, 0, 95, 159], "mean_distance_from_Al_to_its_5_nearest_O_Å": [1.905, 1.914, 1.923, 1.931, 1.941], "mean_distance_from_an_empty_site_of_O_to_its_neighbours_Å": [2.226, 2.243, 2.263, 2.283, 2.303]}, "charge_-1": {"change_in_formation_energy_meV": [-298, -136, 0, 107, 184], "mean_distance_from_Al_to_its_5_nearest_O_Å": [1.924, 1.936, 1.947, 1.956, 1.962], "mean_distance_from_an_empty_site_of_O_to_its_neighbours_Å": [2.137, 2.149, 2.163, 2.176, 2.19]}, "(+1/0)_above_the_valence_band_eV": [4.41, 4.338, 4.287, 4.25, 4.235], "(0/-1)_between_different_centres_above_the_valence_band_eV": [4.567, 4.573, 4.583, 4.594, 4.607]}, "uniaxial_stress_along_[1 0 0]": {"strain_%": [-1.0, 0.0, 1.0], "stress_GPa": [-2.48, 0.0, 2.59], "volume_change_per_unit_strain": 0.49, "band_gap_eV": [5.737, 5.718, 5.7], "charge_+1": {"change_in_formation_energy_meV": [-45, 0, 43], "the_same_at_the_conduction_band_meV": [-26, 0, 25], "mean_distance_from_Al_to_its_4_nearest_O_Å": [1.883, 1.882, 1.881], "mean_distance_from_an_empty_site_of_O_to_its_neighbours_Å": [2.364, 2.368, 2.374]}, "charge_0": {"change_in_formation_energy_meV": [-14, 0, 14], "mean_distance_from_Al_to_its_5_nearest_O_Å": [1.92, 1.923, 1.925], "mean_distance_from_an_empty_site_of_O_to_its_neighbours_Å": [2.259, 2.263, 2.268]}, "charge_-1": {"change_in_formation_energy_meV": [12, 0, -11], "mean_distance_from_Al_to_its_5_nearest_O_Å": [1.946, 1.947, 1.948], "mean_distance_from_an_empty_site_of_O_to_its_neighbours_Å": [2.158, 2.163, 2.167]}, "(+1/0)_above_the_valence_band_eV": [4.317, 4.287, 4.258], "(0/-1)_between_different_centres_above_the_valence_band_eV": [4.609, 4.583, 4.557]}}, "run_times": ["HSE06 relaxation and search for lower states of the perfect supercell, in the DFT code (144 atoms): 42 s on one H200.", "HSE06 relaxation and search for lower states, in the DFT code, 3 runs (143 atoms): 37 to 44 s each on one H200.", "HSE06 relaxations and searches for lower states under strain of the perfect supercell, in the DFT code, 2 runs (144 atoms): 76 to 92 s each on one H200.", "HSE06 relaxations and searches for lower states under strain of the perfect supercell, in the DFT code (144 atoms): 138 s on one H100.", "HSE06 relaxations and searches for lower states under strain, in the DFT code, 3 runs (143 atoms): 220 to 272 s each on one H200.", "DD-r²SCAN relaxation and search for lower states of the perfect supercell, in the DFT code (144 atoms): 56 s on one H200.", "DD-r²SCAN relaxation and search for lower states, in the DFT code, 3 runs (143 atoms): 52 to 60 s each on one H200.", "r²SCAN relaxation and search for lower states of the perfect supercell, in the DFT code (144 atoms): 178 s on 16 vCPUs (AMD EPYC).", "r²SCAN relaxation and search for lower states, in the DFT code, 3 runs (143 atoms): 149 to 363 s each on 16 vCPUs (AMD EPYC, Intel Xeon)."]}